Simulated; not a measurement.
{"formula": "BaGeB2Se6", "space_group": "P1", "property": "lattice thermal conductivity", "of": {"temperature_K": 600}, "method": {"name": "the phonons' Boltzmann equation with three-phonon, four-phonon and isotope scattering, and wave-like tunnelling between branches, on forces from r²SCAN", "program": "The DFT code, phono3py 4.13 and FourPhonon 1.3, with our own scripts for the force constants", "known_error": "In our test of r²SCAN near 300 K on 44 crystals that are bonded in three dimensions, it lay typically 13% above single crystals' measured values and 50% above polycrystals', and one in ten was off by a factor of 2."}, "notes": ["The crystal is taken as perfectly ordered, and any mixing of its elements on one kind of site, as in a solid solution, would usually lower the conductivity, and greatly if their masses differ widely.", "The conductivity is a mean over directions, for the perfect lattice as it is at 0 K, whether or not that survives to this temperature.", "The force constants were fitted to the forces in 296 randomly displaced supercells, with Born charges found by perturbation theory with r²SCAN.", "The strongest bonds set the cubic forces' share, which says little of a loosely held atom.", "The carriers' medians are weighted by the heat that each mode carries, and that of the free path needn't be the product of the other two. These medians follow whichever modes still carry the heat, so more scattering can raise them.", "Branches are counted from the lowest at each wavevector.", "The phonons' mesh has 891 wavevectors, and a listed mode's share of the heat is that of all its equivalent wavevectors together. The modes nearest Γ also stand for the longer waves that the mesh misses, so their shares, and those of the lowest frequencies, depend on the mesh.", "Tunnelling between branches is in the conductivity, and is left out of the shares of the heat and of the medians.", "An element's sites are numbered in the order in which the structure lists them.", "Wavevectors q are in the reciprocal axes of the conventional cell.", "The remaining notes are on the crystal's structure and ground state.", "The gap in r²SCAN is typically 20 to 30% too narrow, by our tests."], "values": {"conductivity_W_per_m_K": 0.99, "conductivity_by_axis_W_per_m_K": {"a": 1.1, "b": 0.94, "c": 0.92}, "principal_conductivities_W_per_m_K": [0.88, 1.0, 1.1], "isotopically_pure_conductivity_W_per_m_K": 1.0, "conductivity_in_100_nm_grains_W_per_m_K": 0.81, "conductivity_by_axis_within_one_100_nm_grain_W_per_m_K": {"a": 0.9, "b": 0.77, "c": 0.75}, "frequency_below_which_heat_is_carried_in_100_nm_grains_cm-1": {"50%": 38, "90%": 131}, "percent_of_heat_by_the_lowest_three_branches_in_100_nm_grains": 74, "lattice_thermal_diffusivity_mm2_per_s": 0.58, "isochoric_heat_capacity_MJ_per_m3_K": 1.71, "heat_carriers": {"median_free_path_nm": 16, "median_speed_km_per_s": 2.0, "median_lifetime_ps": 6.9, "percent_of_heat_capacity_that_carries_half_the_heat": 0.67}, "frequency_below_which_heat_is_carried_cm-1": {"50%": 33, "90%": 111}, "percent_of_heat_by_frequency_cm-1": {"0 to 20": 20, "20 to 40": 42, "40 to 60": 18, "60 to 80": 5, "80 to 100": 4, "100 to 120": 2, "120 to 140": 2, "140 to 160": 2, "160 to 180": 3, "over 180": 3}, "percent_of_heat_by_branch": {"1": 30, "2": 25, "3": 24, "4": 2, "5": 2, "6": 2, "7 to 30": 15}, "modes_that_carry_the_most_heat": [{"branch": 3, "at": "q = (1/11, 0, 0)", "equivalent_wavevectors": 2, "frequency_cm-1": 21, "speed_km_per_s": 4.0, "lifetime_ps": 19, "percent_of_heat": 2.2}, {"branch": 3, "at": "q = (0, 0, 1/9)", "equivalent_wavevectors": 2, "frequency_cm-1": 23, "speed_km_per_s": 3.7, "lifetime_ps": 16, "percent_of_heat": 2.0}, {"branch": 1, "at": "q = (0, 1/9, 0)", "equivalent_wavevectors": 2, "frequency_cm-1": 10, "speed_km_per_s": 2.0, "lifetime_ps": 49, "percent_of_heat": 1.8}, {"branch": 3, "at": "q = (1/11, −1/9, 0)", "equivalent_wavevectors": 2, "frequency_cm-1": 25, "speed_km_per_s": 3.5, "lifetime_ps": 17, "percent_of_heat": 1.8}, {"branch": 3, "at": "q = (0, 1/9, 0)", "equivalent_wavevectors": 2, "frequency_cm-1": 25, "speed_km_per_s": 3.9, "lifetime_ps": 13, "percent_of_heat": 1.7}, {"branch": 3, "at": "q = (0, 1/9, −1/9)", "equivalent_wavevectors": 2, "frequency_cm-1": 25, "speed_km_per_s": 3.4, "lifetime_ps": 16, "percent_of_heat": 1.7}, {"branch": 3, "at": "q = (1/11, 0, −1/9)", "equivalent_wavevectors": 2, "frequency_cm-1": 29, "speed_km_per_s": 3.9, "lifetime_ps": 13, "percent_of_heat": 1.6}, {"branch": 2, "at": "q = (0, 1/9, −1/9)", "equivalent_wavevectors": 2, "frequency_cm-1": 18, "speed_km_per_s": 2.6, "lifetime_ps": 25, "percent_of_heat": 1.4}], "heat_capacity_weighted_anharmonic_linewidth_percent_of_frequency": 2.9, "cubic_forces_at_classical_thermal_displacements_percent_of_harmonic": 22, "four_phonon_percent_of_heat_carrying_phonons_scattering": 12, "tunnelling_percent_of_conductivity": 14}, "structure": {"cell": {"a": 6.151, "b": 6.289, "c": 6.422, "alpha": 102.78, "beta": 98.16, "gamma": 100.88}, "sites": [["Ba", "1a", 0, 0, 0], ["Ge", "1a", 0.4555, 0.2016, 0.5928], ["B", "1a", 0.185, 0.6051, 0.4301], ["B", "1a", 0.6118, 0.4665, 0.1904], ["Se", "1a", 0.1144, 0.3165, 0.5376], ["Se", "1a", 0.3106, 0.565, 0.1492], ["Se", "1a", 0.3901, 0.8558, 0.6922], ["Se", "1a", 0.5648, 0.1526, 0.2479], ["Se", "1a", 0.7351, 0.4302, 0.8992], ["Se", "1a", 0.8817, 0.7108, 0.3939]], "relaxed_in": "r²SCAN", "starting_structure": "a guess, made by putting other elements into another crystal's structure, and relaxing or resizing it with learned potentials"}, "ground_state": {"method": "r²SCAN", "program": "dft", "energy_above_hull_meV_per_atom": 0, "magnetic_order": "none"}, "notes_on_the_results": {"notes": ["The direction of the lowest principal value lies 36° from c.", "The conductivity would be 12% higher without four-phonon scattering, and unchanged in the relaxation-time approximation.", "Our own correction for the longest sound waves, which phono3py's mesh samples poorly, gives 13% of the conductivity.", "The grains' walls are taken to scatter every phonon. The conductivity in grains includes 0.14 W/(m K) of tunnelling, which was calculated again with the walls' scattering added to the modes' widths. The values by axis within one grain include tunnelling.", "Tunnelling isn't calculated again for the mean values without four-phonon scattering and with one isotope of each element, but is held at 0.14 W/(m K).", "By the fitted force constants, the lowest optical mode at Γ is 56 cm⁻¹, with 69% of its kinetic energy on Ba and 25% on Se; and the lowest mode of the waves that double the cell, at q = (0, 1/2, 0), is 32 cm⁻¹, with 55% of its kinetic energy on Se (13% on Se5 and 11% on Se2) and 36% on Ba. Under 40 cm⁻¹ the fit can be off by tens of cm⁻¹, and can hide a weak instability. A mode can be low because its atoms are heavy, so these shares needn't show which atom is held most loosely.", "A separate calculation of its harmonic spectrum, by frozen waves, found no imaginary mode at its own wavevectors."]}, "run_times": {"this_property": ["Drawing of randomly displaced supercells: 2 s on 4 vCPUs (AMD EPYC).", "r²SCAN single point, 184 runs: from 5 s (40 atoms, 2×2×2 k-mesh) to 42 s (50 atoms, 9 k-points) on 16 vCPUs, summing to 52 min.", "r²SCAN single point, 116 runs: from 27 s (30 atoms, 2×2×2 k-mesh) to 56 s (30 atoms, 12 k-points) on 4 vCPUs (Intel Xeon), summing to 75 min.", "r²SCAN DFPT permittivity and Born charges with their ground state (10 atoms, 80 k-points, further k-points of its own for the field's response): 18 s on 16 vCPUs (AMD EPYC).", "phono3py and FourPhonon, phonon Boltzmann transport with three-phonon scattering and randomly sampled four-phonon processes, after a fit of force constants to given forces (10 atoms, 891 three-phonon q-points): 13 min on 16 vCPUs (Intel Xeon).", "Together these used 22 vCPU-hours."]}}